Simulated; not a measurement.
{"material": "Im-3m K(110) on R-3m GaGeTe(0001)", "family": "metals on semiconductors and insulators", "design": {"substrate": "GaGeTe", "film": "K", "fit": 1}, "method": "One abrupt interface between two stoichiometric slabs in vacuum, at 0 K, with the film strained to the substrate. Indices are on the axes of each space group's standard setting. Each crystal was relaxed beforehand in r²SCAN+rVV10 in VASP. The learned potential PET-MAD ranked its faces and endings, and with D3 chose the arrangement, and but for magnetic metals and some other magnets set the film's thinning and inner displacements and each slab's far face, which DFT holds as they are. r²SCAN+rVV10 in our DFT code (PAW, 480 eV, dipole correction) relaxed up to 6 Å on each side of the interface, and the same atoms of each slab alone, for up to three pairs of endings. The values are those of the pair with the highest work of separation less the cost of its two cuts, which is the potential's less what the bare slabs gain in DFT. Band edges are those of the unstrained bulk crystals in HSE06, plus any spin–orbit shift from r²SCAN in VASP, lined up by the atoms' potentials in each slab's middle, and followed to the interface along any field there.", "check_against_measurements": {"summary": "The barriers were compared with published measurements on 249 pairs, whatever face was measured and with a pair's two barriers related by its measured gap, and were 0.45 eV off for electrons and 0.53 for holes (root mean square), with the largest misses on wide gaps. Their differences between two substrates under one metal beat predicting none, though for electrons only narrowly without the gaps of over 5 eV, but those between two metals on one substrate didn't: they were 0.44 eV off against 0.38, though 70% of those measured at 0.2 eV or more had the right sign. The works were compared with those of 62 pairs, mostly from liquid drops on ceramics or glass and then raised by 28% (the median by which the solid metals' calculated surface energies exceed their liquids' measured surface tensions), and were 0.76 J/m² too high on average, most of all on nitrides, SiC and diamond, and their differences were worse than predicting none (1.04 against 0.54 J/m²). The dipole is unchecked. Where two metals' barriers were calculated to differ by 0.65 eV or more, the measured difference was typically a third of that, so a ranking of metals is the calculation's, and may not hold in real contacts. The 25 electron barriers that were calculated at 0.6 eV or less, with 1.5 eV or more for holes, were 0.5 eV too low on average. About a fifth of the library was added after this comparison: most of its magnets, ordered alloys and semimetals, every crystal of over 24 atoms, and those with Pr, Nd or a noble gas. Eleven electron barriers with those metals, seven of them Cr's, were then 0.77 eV off, or 0.43 without Cr on BN, which was 2.2 eV too low. Three more were stopped unfinished.", "properties": {"electron barrier": {"bar": "missed, with an error in a change of substrate of 0.63 eV, against a bar of 0.40 and 1.31 for predicting no change", "least_change_taken_as_resolved": "0.65 eV"}, "hole barrier": {"bar": "missed, with an error in a change of substrate of 0.80 eV, against a bar of 0.40 and 1.71 for predicting no change", "least_change_taken_as_resolved": "0.8 eV"}}, "failed": {"a barrier's change between two metals on one substrate": "an error of 0.44 eV, against a bar of 0.40 and 0.38 for predicting no change", "work of separation": "an error in a change of 1.04 J/m², against a bar of 0.45 and 0.54 for predicting no change"}}, "known_limit": "Against measurements of liquid metals on crystals with a gap, this method's works of separation did worse than predicting no change. They are those of ideal, clean faces, and can be many times the measured ones, above all on diamond, SiC and nitrides. Our DFT code often warns that a k-mesh, which is shifted off Γ, lacks the crystal's symmetry. For 107 bulk crystals with that warning, the HSE06 gaps were within 0.1 eV of VASP's. Its effect on the slabs is untested.", "warnings": ["Spin–orbit coupling may close or invert GaGeTe's gap, which these edges don't allow for, so they may be out by a few tenths of an eV.", "Nothing tests how far the two crystals would react in time, or whether this interface could be grown. Other faces, endings or oxygen contents can give very different values."], "caution": "Some of these results are doubtful; see the notes after them.", "substrate": {"formula": "GaGeTe", "space_group": "R-3m", "lattice_lengths_A": [4.054, 4.054, 35.182], "face": "(0001)", "cells_in_the_ending": 1, "outer_planes_before_relaxing": "Te, Ga at 1.3 Å", "on_the_relaxed_bare_face": "each element's outermost atom lies at a depth of 0.0 Å for Te, 1.3 Å for Ga and 3.7 Å for Ge", "hse06_gap_eV": 0.8, "r2scan_rvv10_gap_without_spin_orbit_coupling_eV": 0.51, "spin_orbit_coupling_included": true, "bare_ionisation_energy_eV": 4.62, "bare_electron_affinity_eV": 3.82}, "film": {"formula": "K", "space_group": "Im-3m", "lattice_lengths_A": [5.304, 5.304, 5.304], "face": "(110)", "cells_in_the_ending": 1, "outer_planes_before_relaxing": "K, K at 3.8 Å", "note": "The lattice lengths are the unstrained crystal's, and the bare levels the strained film's.", "bare_work_function_eV": 2.43}, "fit": "8 cells of K(110) on 11 of GaGeTe(0001), with [001] along [41-50], in 156.6 Å² and 164 atoms; the film is strained by +2.4% and −4.0% in the plane and −0.5% along its normal", "values": {"electron_barrier_eV": 0.06, "hole_barrier_eV": 0.75, "work_of_separation_J_per_m2": 0.44, "shortest_distance_across_A": 3.44, "interface_dipole_eV": -1.45}, "standard_errors": {"electron_barrier_eV": 0.2, "hole_barrier_eV": 0.2, "interface_dipole_eV": 0.2}, "definitions": {"electron_barrier_eV": "The substrate's conduction edge less the Fermi level.", "hole_barrier_eV": "The Fermi level less the substrate's valence edge.", "work_of_separation_J_per_m2": "The energy to part the interface into two relaxed slabs, with the film still strained.", "shortest_distance_across_A": "The shortest distance between an atom of the substrate and one of the film.", "interface_dipole_eV": "How far joining raises the film's levels against the substrate's, from where a common vacuum level puts them.", "standard_errors": "Rough allowances for tied endings, a field in a slab, charge in r²SCAN's bands or a semimetal's gap on the k-mesh. They aren't statistical, and leave out the method's own error."}, "search": ["the learned potential PET-MAD, with D3's dispersion, relaxed 32 placings, and has a work of separation of 0.56 J/m² for this one", "GaGeTe ends, before relaxing and in one cell of its face, in Te, Ga at 1.3 Å"], "other_endings": [], "bonding": "shortest distance across 3.44 Å (K–Te, the film's atom first); contacts within 1.17 times their covalent radii and 0.7 Å of both atoms' shortest: K–Te 13.4 per nm² at 3.44–3.92 Å", "structure": {"cell_A": [[-2.027, 10.532, 0.0], [-14.189, -3.511, 0.0], [0.0, 0.0, 48.0]], "symbols": "Te Ga Ge Ge Ga Te Te Ga Ge Ge Ga Te Te Ga Ge Ge Ga Te Te Ga Ge Ge Ga Te Te Ga Ge Ge Ga Te Te Ga Ge Ge Ga Te Te Ga Ge Ge Ga Te Te Ga Ge Ge Ga Te Te Ga Ge Ge Ga Te Te Ga Ge Ge Ga Te Te Ga Ge Ge Ga Te Te Ga Ge Ge Ga Te Te Ga Ge Ge Ga Te Te Ga Ge Ge Ga Te Te Ga Ge Ge Ga Te Te Ga Ge Ge Ga Te Te Ga Ge Ge Ga Te Te Ga Ge Ge Ga Te Te Ga Ge Ge Ga Te Te Ga Ge Ge Ga Te Te Ga Ge Ge Ga Te Te Ga Ge Ge Ga Te K K K K K K K K K K K K K K K K K K K K K K K K K K K K K K K K", "substrate_atoms": 132, "positions_from_the_learned_potential_A": [[-12.15, 0.0, 7.0], [-10.13, 1.17, 8.25], [-10.13, 1.17, 10.68], [-12.16, 2.34, 11.49], [-12.16, 2.34, 13.91], [-10.13, 3.51, 15.17], [-12.16, 2.34, 18.74], [-14.19, 3.51, 20.0], [-10.13, 3.51, 22.42], [-10.14, 1.17, 23.22], [-10.17, 1.12, 25.65], [-12.18, 2.32, 27.02], [-14.18, 3.51, 7.0], [-12.16, 4.68, 8.25], [-12.16, 4.68, 10.68], [-14.19, 5.85, 11.49], [-14.19, 5.85, 13.91], [-12.16, 7.02, 15.17], [-14.19, 5.85, 18.74], [-16.22, 7.02, 20.0], [-12.16, 7.02, 22.42], [-12.16, 4.68, 23.22], [-12.14, 4.67, 25.66], [-14.18, 5.85, 26.99], [-8.1, 0.0, 7.0], [-6.07, 1.17, 8.25], [-6.08, 1.17, 10.68], [-8.11, 2.34, 11.49], [-8.11, 2.34, 13.91], [-6.08, 3.51, 15.17], [-8.11, 2.34, 18.74], [-10.13, 3.51, 20.0], [-6.08, 3.51, 22.42], [-6.08, 1.17, 23.22], [-6.07, 1.2, 25.64], [-8.13, 2.3, 26.97], [-10.13, 3.51, 7.0], [-8.1, 4.68, 8.25], [-8.11, 4.68, 10.68], [-10.13, 5.85, 11.49], [-10.13, 5.85, 13.91], [-8.11, 7.02, 15.17], [-10.13, 5.85, 18.74], [-12.16, 7.02, 20.0], [-8.11, 7.02, 22.42], [-8.11, 4.68, 23.22], [-8.13, 4.66, 25.65], [-10.11, 5.84, 27.03], [-12.15, 7.02, 7.0], [-10.13, 8.19, 8.25], [-10.13, 8.19, 10.68], [-10.13, -1.17, 11.49], [-10.13, -1.17, 13.91], [-8.11, -0.0, 15.17], [-10.13, -1.17, 18.74], [-12.16, -0.0, 20.0], [-8.11, -0.0, 22.42], [-10.13, 8.19, 23.22], [-10.1, 8.19, 25.65], [-10.12, -1.23, 27.0], [-4.05, 0.0, 7.0], [-2.02, 1.17, 8.25], [-2.03, 1.17, 10.68], [-4.05, 2.34, 11.49], [-4.05, 2.34, 13.91], [-2.03, 3.51, 15.17], [-4.05, 2.34, 18.74], [-6.08, 3.51, 20.0], [-2.03, 3.51, 22.42], [-2.03, 1.17, 23.22], [-2.05, 1.21, 25.66], [-4.07, 2.4, 26.98], [-6.07, 3.51, 7.0], [-4.05, 4.68, 8.25], [-4.05, 4.68, 10.68], [-6.08, 5.85, 11.49], [-6.08, 5.85, 13.91], [-4.05, 7.02, 15.17], [-6.08, 5.85, 18.74], [-8.11, 7.02, 20.0], [-4.05, 7.02, 22.42], [-4.06, 4.68, 23.21], [-4.07, 4.72, 25.63], [-6.1, 5.87, 26.97], [-8.1, 7.02, 7.0], [-6.07, 8.19, 8.25], [-6.08, 8.19, 10.68], [-6.08, -1.17, 11.49], [-6.08, -1.17, 13.91], [-4.05, -0.0, 15.17], [-6.08, -1.17, 18.74], [-8.11, -0.0, 20.0], [-4.05, -0.0, 22.42], [-6.08, 8.2, 23.22], [-6.08, 8.23, 25.65], [-6.06, -1.13, 27.0], [-14.18, -3.51, 7.0], [-12.16, -2.34, 8.25], [-12.16, -2.34, 10.68], [-14.19, -1.17, 11.49], [-14.19, -1.17, 13.91], [-12.16, -0.0, 15.17], [-14.19, -1.17, 18.74], [-2.03, 3.51, 20.0], [-12.16, -0.0, 22.42], [-12.16, -2.34, 23.22], [-12.16, -2.34, 25.65], [-14.19, -1.16, 26.99], [-2.02, 3.51, 7.0], [-14.18, 1.17, 8.25], [-14.19, 1.17, 10.68], [-2.03, 5.85, 11.49], [-2.03, 5.85, 13.91], [-14.19, 3.51, 15.17], [-2.03, 5.85, 18.74], [-4.05, 7.02, 20.0], [-14.19, 3.51, 22.42], [-14.19, 1.17, 23.22], [-14.21, 1.19, 25.65], [-2.05, 5.88, 26.99], [-4.05, 7.02, 7.0], [-2.02, 8.19, 8.25], [-2.03, 8.19, 10.68], [-4.05, 9.36, 11.49], [-4.05, 9.36, 13.91], [-2.03, 10.53, 15.17], [-4.05, 9.36, 18.74], [-4.05, -0.0, 20.0], [-2.03, 10.53, 22.42], [-2.03, 8.2, 23.22], [-2.04, 8.22, 25.66], [-4.06, 9.4, 27.03], [-0.59, 2.16, 41.0], [-2.11, 10.06, 37.28], [-0.88, 1.96, 33.65], [-13.87, -3.36, 29.76], [-7.68, 0.4, 41.0], [-9.2, 8.3, 37.28], [-7.56, 0.64, 33.44], [-9.51, 8.05, 29.88], [-4.64, 3.91, 41.0], [-4.14, 1.28, 37.28], [-4.55, 4.13, 33.39], [-4.16, 0.52, 29.85], [-1.6, 7.43, 41.0], [-1.1, 4.79, 37.28], [-1.49, 7.65, 33.41], [-14.79, 0.94, 29.86], [-11.74, 2.16, 41.0], [-11.23, -0.47, 37.28], [-11.94, 2.01, 33.64], [-10.27, 0.85, 29.74], [-8.7, 5.67, 41.0], [-8.19, 3.04, 37.28], [-8.96, 5.55, 33.67], [-7.33, 4.08, 29.8], [-5.66, 9.18, 41.0], [-5.15, 6.55, 37.28], [-5.81, 8.89, 33.61], [-4.2, 7.02, 29.73], [-12.75, 7.43, 41.0], [-12.24, 4.79, 37.28], [-12.78, 7.77, 33.33], [-12.24, 4.72, 29.79]], "relaxed_positions_A": [[-12.15, 0.0, 7.0], [-10.13, 1.17, 8.25], [-10.13, 1.17, 10.68], [-12.16, 2.34, 11.49], [-12.16, 2.34, 13.91], [-10.13, 3.51, 15.17], [-12.16, 2.34, 18.74], [-14.19, 3.51, 20.0], [-10.13, 3.51, 22.42], [-10.14, 1.17, 23.23], [-10.16, 1.11, 25.68], [-12.17, 2.31, 27.05], [-14.18, 3.51, 7.0], [-12.16, 4.68, 8.25], [-12.16, 4.68, 10.68], [-14.19, 5.85, 11.49], [-14.19, 5.85, 13.91], [-12.16, 7.02, 15.17], [-14.19, 5.85, 18.74], [-16.22, 7.02, 20.0], [-12.16, 7.02, 22.42], [-12.16, 4.68, 23.23], [-12.12, 4.66, 25.69], [-14.17, 5.84, 26.98], [-8.1, 0.0, 7.0], [-6.07, 1.17, 8.25], [-6.08, 1.17, 10.68], [-8.11, 2.34, 11.49], [-8.11, 2.34, 13.91], [-6.08, 3.51, 15.17], [-8.11, 2.34, 18.74], [-10.13, 3.51, 20.0], [-6.08, 3.51, 22.42], [-6.08, 1.17, 23.22], [-6.06, 1.19, 25.66], [-8.12, 2.28, 26.98], [-10.13, 3.51, 7.0], [-8.1, 4.68, 8.25], [-8.11, 4.68, 10.68], [-10.13, 5.85, 11.49], [-10.13, 5.85, 13.91], [-8.11, 7.02, 15.17], [-10.13, 5.85, 18.74], [-12.16, 7.02, 20.0], [-8.11, 7.02, 22.42], [-8.11, 4.68, 23.23], [-8.12, 4.64, 25.67], [-10.1, 5.83, 27.05], [-12.15, 7.02, 7.0], [-10.13, 8.19, 8.25], [-10.13, 8.19, 10.68], [-10.13, -1.17, 11.49], [-10.13, -1.17, 13.91], [-8.11, 0.0, 15.17], [-10.13, -1.17, 18.74], [-12.16, 0.0, 20.0], [-8.11, 0.0, 22.42], [-10.13, 8.19, 23.23], [-10.09, 8.17, 25.68], [-10.11, -1.24, 27.01], [-4.05, 0.0, 7.0], [-2.02, 1.17, 8.25], [-2.03, 1.17, 10.68], [-4.05, 2.34, 11.49], [-4.05, 2.34, 13.91], [-2.03, 3.51, 15.17], [-4.05, 2.34, 18.74], [-6.08, 3.51, 20.0], [-2.03, 3.51, 22.42], [-2.03, 1.17, 23.23], [-2.04, 1.2, 25.68], [-4.06, 2.4, 26.97], [-6.07, 3.51, 7.0], [-4.05, 4.68, 8.25], [-4.05, 4.68, 10.68], [-6.08, 5.85, 11.49], [-6.08, 5.85, 13.91], [-4.05, 7.02, 15.17], [-6.08, 5.85, 18.74], [-8.11, 7.02, 20.0], [-4.05, 7.02, 22.42], [-4.05, 4.68, 23.22], [-4.06, 4.72, 25.65], [-6.1, 5.86, 26.96], [-8.1, 7.02, 7.0], [-6.07, 8.19, 8.25], [-6.08, 8.19, 10.68], [-6.08, -1.17, 11.49], [-6.08, -1.17, 13.91], [-4.05, 0.0, 15.17], [-6.08, -1.17, 18.74], [-8.11, 0.0, 20.0], [-4.05, 0.0, 22.42], [-6.08, 8.19, 23.23], [-6.06, 8.22, 25.68], [-6.05, -1.14, 26.99], [-14.18, -3.51, 7.0], [-12.16, -2.34, 8.25], [-12.16, -2.34, 10.68], [-14.19, -1.17, 11.49], [-14.19, -1.17, 13.91], [-12.16, 0.0, 15.17], [-14.19, -1.17, 18.74], [-2.03, 3.51, 20.0], [-12.16, 0.0, 22.42], [-12.16, -2.34, 23.23], [-12.15, -2.35, 25.67], [-14.18, -1.16, 26.98], [-2.02, 3.51, 7.0], [-14.18, 1.17, 8.25], [-14.19, 1.17, 10.68], [-2.03, 5.85, 11.49], [-2.03, 5.85, 13.91], [-14.19, 3.51, 15.17], [-2.03, 5.85, 18.74], [-4.05, 7.02, 20.0], [-14.19, 3.51, 22.42], [-14.19, 1.17, 23.22], [-14.19, 1.19, 25.67], [-2.05, 5.88, 26.98], [-4.05, 7.02, 7.0], [-2.02, 8.19, 8.25], [-2.03, 8.19, 10.68], [-4.05, 9.36, 11.49], [-4.05, 9.36, 13.91], [-2.03, 10.53, 15.17], [-4.05, 9.36, 18.74], [-4.05, 0.0, 20.0], [-2.03, 10.53, 22.42], [-2.03, 8.19, 23.23], [-2.03, 8.22, 25.68], [-4.05, 9.4, 27.04], [-0.61, 2.16, 41.08], [-2.14, 10.06, 37.35], [-0.87, 1.95, 33.67], [-13.83, -3.36, 29.75], [-7.71, 0.4, 41.08], [-9.23, 8.3, 37.35], [-7.57, 0.64, 33.5], [-9.53, 8.06, 29.87], [-4.67, 3.91, 41.08], [-4.16, 1.28, 37.35], [-4.55, 4.11, 33.45], [-4.19, 0.54, 29.86], [-1.63, 7.42, 41.08], [-1.12, 4.79, 37.35], [-1.49, 7.65, 33.46], [-14.79, 0.94, 29.85], [-11.76, 2.16, 41.08], [-11.26, -0.48, 37.35], [-11.93, 2.01, 33.67], [-10.26, 0.84, 29.74], [-8.72, 5.67, 41.08], [-8.22, 3.03, 37.35], [-8.97, 5.52, 33.67], [-7.33, 4.09, 29.81], [-5.68, 9.18, 41.08], [-5.18, 6.54, 37.35], [-5.83, 8.87, 33.64], [-4.18, 7.0, 29.72], [-12.78, 7.42, 41.08], [-12.27, 4.79, 37.35], [-12.78, 7.78, 33.38], [-12.25, 4.72, 29.79]], "largest_force_eV_per_A": 0.027}, "notes_on_the_results": {"warnings": ["The Fermi level has reached r²SCAN's own conduction band, whose carriers hold it back, so the barriers are less sure. The edges are read just behind the relaxed atoms.", "The joined cell has rearranged, moving an atom of K in K by 1.7 Å, and another search could end elsewhere.", "In the joined cell, through much of the slab of K, some distances between neighbours have changed by about 0.4 Å beyond any strain, so it may no longer have the structure that is named."]}, "run_times": ["structure search with the learned potential PET-MAD and D3 (164 atoms): 234 s on 16 vCPUs (AMD EPYC).", "r²SCAN+rVV10 potentials and edges of a bulk crystal in our DFT code (6 atoms): 5 s on 16 vCPUs (AMD EPYC).", "HSE06 band edges of a bulk crystal in our DFT code (6 atoms): 15 s on 16 vCPUs (AMD EPYC).", "r²SCAN+rVV10 relaxation of a slab in our DFT code, 2 runs (132 to 164 atoms): 470 to 1,053 s each on 16 vCPUs (Intel Xeon).", "r²SCAN+rVV10 single point of a slab in our DFT code (164 atoms): 406 s on 60 vCPUs (Intel Xeon).", "r²SCAN+rVV10 single point of a slab in our DFT code (132 atoms): 607 s on 16 vCPUs (Intel Xeon).", "r²SCAN+rVV10 relaxation of a slab in our DFT code (32 atoms): 117 s on 16 vCPUs (Intel Xeon).", "r²SCAN+rVV10 single point of a slab in our DFT code (32 atoms): 154 s on 16 vCPUs (Intel Xeon)."]}